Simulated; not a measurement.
{"series": "Ordered monolayers: R–COOH → RCOO* + ½ H₂; bare Cu(100); 2.63 molecules per nm²", "what_changes": "the tail", "about": "These values are gathered from the members' own records, and the series may have further members that aren't given here. A pair of members is compared in the methods that have both. The methods disagree on it if two put it in opposite orders, each by more than any stated margin, and it's otherwise too close to tell if one is within that margin. Signs are counted likewise. A percentage is null where the mean size is within the margin. Agreement between methods doesn't show that they're right.", "quantities": [{"quantity": "the energy of the equation, per molecule, in eV", "methods_and_checks": ["Plane-wave PAW DFT in VASP 6.6.1, at 0 K with no vibrations. rev-vdW-DF2 relaxed the structures, and r²SCAN+rVV10, optB88-vdW and BEEF-vdW are single points on those. These calculations missed our marks against measured monolayers, as their changes of work function are off by 69 to 87%, mostly too negative, and their energies are unchecked. A second, harder search of 55 random layers found a packing over 0.1 eV lower for 3 of them, by up to 0.3 eV (16%). It moved their changes of work function, which depend strongly on the packing, by about 0.14 eV (12%) on average, and by up to 1.6 eV."], "members": [{"member": "R = 1H,1H,2H,2H-perfluorohexyl", "rev-vdW-DF2": -1.29, "r²SCAN+rVV10": -1.68, "optB88-vdW": -1.62, "BEEF-vdW": -1.04}, {"member": "R = pentafluorophenyl", "rev-vdW-DF2": -1.34, "r²SCAN+rVV10": -1.73, "optB88-vdW": -1.64, "BEEF-vdW": -1.04}, {"member": "R = 1H,1H,2H,2H-perfluorodecyl", "rev-vdW-DF2": -1.54, "r²SCAN+rVV10": -2.01, "optB88-vdW": -2.11, "BEEF-vdW": -1.44}], "agreement": {"margin": 0.1, "all methods": {"on_each_member's_sign": {"agree": 3, "disagree": 0}, "on_each_pair's_order": {"agree": 2, "disagree": 0, "too_close_to_tell": 1}}, "r²SCAN+rVV10 against rev-vdW-DF2": {"on_each_member's_sign": {"agree": 3, "disagree": 0}, "on_each_pair's_order": {"agree": 2, "disagree": 0, "too_close_to_tell": 1}, "mean_difference": -0.417, "mean_absolute_difference_as_percent_of_the_mean_size": 30.0, "mean_absolute_difference_in_changes_between_members_as_percent_of_their_mean_size": 32.0}, "optB88-vdW against rev-vdW-DF2": {"on_each_member's_sign": {"agree": 3, "disagree": 0}, "on_each_pair's_order": {"agree": 2, "disagree": 0, "too_close_to_tell": 1}, "mean_difference": -0.4, "mean_absolute_difference_as_percent_of_the_mean_size": 28.8, "mean_absolute_difference_in_changes_between_members_as_percent_of_their_mean_size": 108.0}, "BEEF-vdW against rev-vdW-DF2": {"on_each_member's_sign": {"agree": 3, "disagree": 0}, "on_each_pair's_order": {"agree": 2, "disagree": 0, "too_close_to_tell": 1}, "mean_difference": 0.217, "mean_absolute_difference_as_percent_of_the_mean_size": 15.6, "mean_absolute_difference_in_changes_between_members_as_percent_of_their_mean_size": 80.0}}}, {"quantity": "the change of work function, in eV", "methods_and_checks": ["Plane-wave PAW DFT in VASP 6.6.1, at 0 K with no vibrations. rev-vdW-DF2 relaxed the structures, and r²SCAN+rVV10, optB88-vdW and BEEF-vdW are single points on those. These calculations missed our marks against measured monolayers, as their changes of work function are off by 69 to 87%, mostly too negative, and their energies are unchecked. A second, harder search of 55 random layers found a packing over 0.1 eV lower for 3 of them, by up to 0.3 eV (16%). It moved their changes of work function, which depend strongly on the packing, by about 0.14 eV (12%) on average, and by up to 1.6 eV."], "members": [{"member": "R = 1H,1H,2H,2H-perfluorohexyl", "rev-vdW-DF2": 0.07, "r²SCAN+rVV10": 0.04, "optB88-vdW": 0.1, "BEEF-vdW": 0.2}, {"member": "R = pentafluorophenyl", "rev-vdW-DF2": 0.06, "r²SCAN+rVV10": 0.01, "optB88-vdW": 0.09, "BEEF-vdW": 0.2}, {"member": "R = 1H,1H,2H,2H-perfluorodecyl", "rev-vdW-DF2": 0.48, "r²SCAN+rVV10": 0.46, "optB88-vdW": 0.5, "BEEF-vdW": 0.62}], "agreement": {"margin": 0.3, "all methods": {"on_each_member's_sign": {"agree": 1, "disagree": 0, "too_close_to_tell": 2}, "on_each_pair's_order": {"agree": 2, "disagree": 0, "too_close_to_tell": 1}}, "r²SCAN+rVV10 against rev-vdW-DF2": {"on_each_member's_sign": {"agree": 1, "disagree": 0, "too_close_to_tell": 2}, "on_each_pair's_order": {"agree": 2, "disagree": 0, "too_close_to_tell": 1}, "mean_difference": -0.0333, "mean_absolute_difference_as_percent_of_the_mean_size": null, "mean_absolute_difference_in_changes_between_members_as_percent_of_their_mean_size": null}, "optB88-vdW against rev-vdW-DF2": {"on_each_member's_sign": {"agree": 1, "disagree": 0, "too_close_to_tell": 2}, "on_each_pair's_order": {"agree": 2, "disagree": 0, "too_close_to_tell": 1}, "mean_difference": 0.0267, "mean_absolute_difference_as_percent_of_the_mean_size": null, "mean_absolute_difference_in_changes_between_members_as_percent_of_their_mean_size": null}, "BEEF-vdW against rev-vdW-DF2": {"on_each_member's_sign": {"agree": 1, "disagree": 0, "too_close_to_tell": 2}, "on_each_pair's_order": {"agree": 2, "disagree": 0, "too_close_to_tell": 1}, "mean_difference": 0.137, "mean_absolute_difference_as_percent_of_the_mean_size": null, "mean_absolute_difference_in_changes_between_members_as_percent_of_their_mean_size": null}}}]}